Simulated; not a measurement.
{"material": "amorphous Ge₂₉As₂₄Se₃₄.₈S₁₂.₂", "family": "chalcogenide glasses", "design": {"Ge": 29, "As": 24, "Sb": 0, "Si": 0, "Ga": 0, "chalcogens": {"Se": 74, "S": 26}}, "nominal_atomic_percent": {"Ge": 29, "As": 24, "Se": 34.78, "S": 12.22}, "method": "One small cell of this glass, which a learned potential quenched from the melt. r²SCAN-D3 in the DFT code relaxed the atoms without spin, in a cell whose volume the potential had set, and HSE06 was run on the result. A gap lies between a cell's highest filled and lowest empty levels at Γ. The gap without tail states leaves about four orbitals per hundred atoms out of each band. The formation energy is from the elements' crystals, with no correction. The quench is many orders of magnitude faster than any real melt's, and the glass has no hydrogen or pores, so a deposited film may be denser or lighter. This composition may crystallise or unmix when it is really melted. In tests r²SCAN-D3 lowered the potential's resting cells by 20 to 75 meV/atom, so the potential's structures are approximate.", "check_against_measurements": "None of these values has been checked against measurements.", "atoms_in_the_cell": {"As": 20, "Ge": 24, "S": 10, "Se": 29}, "shows_crystalline_order": false, "formation_energy_ev_per_atom": -0.105, "r2scan_gap_ev": 0.881, "r2scan_gap_without_tail_states_ev": 1.55, "hse06_gap_ev": 1.224, "hse06_gap_without_tail_states_ev": 2.03, "relaxation": {"converged": true, "steps": 14, "energy_change_ev": -2.237, "largest_force_left_ev_per_angstrom": 0.037}, "structure_from_the_learned_potential": {"cubic_cell_side_angstrom": 13.262, "positions_angstrom": {"As": [[11.176, 0.039, 4.36], [6.264, 7.434, 3.931], [6.758, 13.046, 5.75], [11.647, 8.89, 2.289], [1.32, 12.744, 5.37], [6.39, 2.853, 2.588], [7.6, 7.278, 6.114], [11.456, 6.253, 5.682], [10.858, 10.007, 6.025], [1.637, 6.644, 12.098], [4.889, 12.05, 6.978], [1.464, 6.591, 9.583], [3.743, 2.338, 5.286], [12.747, 9.621, 4.424], [12.844, 0.82, 1.06], [1.287, 6.452, 3.328], [12.592, 6.618, 1.803], [1.135, 12.664, 12.881], [0.325, 7.492, 5.405], [6.85, 1.557, 7.479]], "Ge": [[3.135, 4.612, 6.738], [3.345, 9.553, 0.675], [9.022, 3.068, 4.952], [11.302, 5.898, 11.041], [6.096, 10.039, 11.448], [12.57, 12.685, 8.676], [3.188, 11.363, 4.294], [3.092, 0.453, 6.752], [1.857, 10.205, 10.28], [4.96, 9.789, 5.461], [4.014, 3.438, 12.845], [2.323, 1.344, 8.984], [11.413, 2.309, 11.268], [0.877, 4.105, 4.106], [2.294, 1.173, 11.559], [9.549, 2.395, 1.453], [4.09, 6.941, 12.0], [9.361, 11.597, 10.483], [11.26, 5.355, 3.43], [5.441, 1.033, 4.064], [9.793, 7.982, 5.184], [9.276, 1.543, 8.094], [8.526, 4.425, 11.967], [9.408, 8.277, 11.02]], "S": [[9.714, 9.607, 9.308], [12.179, 3.327, 3.353], [9.611, 8.183, 2.935], [12.259, 12.468, 2.535], [4.292, 7.589, 4.984], [11.408, 7.898, 12.007], [10.947, 4.339, 12.652], [10.241, 12.701, 8.249], [9.161, 1.172, 3.639], [4.469, 1.333, 12.253]], "Se": [[3.382, 3.472, 8.925], [7.819, 8.871, 12.663], [9.678, 11.455, 4.576], [4.704, 11.258, 13.006], [10.749, 0.606, 13.11], [9.082, 6.061, 9.999], [4.63, 7.6, 0.948], [0.417, 8.64, 9.028], [1.658, 3.352, 12.429], [6.945, 3.469, 6.059], [4.655, 8.497, 10.252], [7.242, 1.783, 0.651], [6.91, 11.726, 9.998], [13.23, 1.677, 8.5], [6.844, 9.261, 7.106], [13.04, 11.78, 10.939], [6.428, 9.784, 3.53], [9.062, 2.304, 10.428], [1.341, 9.046, 12.58], [4.376, 12.728, 2.698], [12.807, 5.094, 9.439], [0.647, 11.313, 7.179], [8.935, 4.862, 3.345], [2.117, 9.939, 2.666], [5.289, 4.954, 11.478], [0.729, 4.165, 6.467], [2.082, 2.125, 3.588], [10.641, 2.919, 6.703], [4.444, 4.056, 1.849]]}}, "structure_relaxed_by_dft": {"cubic_cell_side_angstrom": 13.262, "positions_angstrom": {"As": [[11.4, 0.313, 4.278], [5.992, 7.45, 4.424], [6.706, 13.191, 5.821], [11.78, 9.013, 2.311], [1.253, 12.475, 5.454], [6.55, 2.388, 2.426], [7.708, 7.63, 6.281], [11.453, 6.401, 5.816], [11.111, 10.142, 6.025], [1.883, 6.408, 12.003], [4.914, 12.183, 7.172], [1.48, 6.607, 9.498], [3.589, 2.286, 5.214], [12.931, 9.606, 4.47], [12.934, 0.954, 0.907], [1.283, 6.511, 3.399], [12.628, 6.708, 1.891], [1.237, 12.69, 12.857], [0.377, 7.492, 5.522], [6.521, 1.896, 7.312]], "Ge": [[3.158, 4.521, 6.669], [3.552, 9.25, 0.829], [9.045, 3.23, 4.841], [11.301, 5.963, 11.042], [6.139, 9.959, 11.512], [12.609, 11.988, 8.627], [3.087, 11.152, 4.299], [3.0, 0.359, 6.66], [1.902, 10.168, 10.512], [5.067, 10.142, 5.614], [4.203, 3.147, 12.662], [2.063, 1.303, 8.772], [11.205, 2.487, 11.065], [0.79, 4.139, 4.081], [2.325, 1.069, 11.312], [9.241, 2.227, 1.102], [4.338, 6.703, 11.913], [9.097, 11.913, 10.533], [11.246, 5.595, 3.544], [5.321, 0.96, 4.052], [9.849, 8.194, 5.16], [8.853, 1.76, 8.154], [8.424, 4.602, 12.007], [9.439, 8.475, 11.067]], "S": [[9.73, 9.83, 9.426], [12.062, 3.507, 3.305], [9.671, 8.492, 2.918], [12.179, 12.614, 2.34], [4.293, 7.979, 5.815], [11.34, 7.883, 12.14], [10.948, 4.399, 12.598], [9.623, 12.981, 8.406], [9.325, 1.322, 3.525], [4.53, 1.093, 11.938]], "Se": [[3.129, 3.433, 8.856], [7.967, 9.053, 12.788], [9.907, 11.749, 4.713], [4.729, 11.025, 13.087], [10.854, 0.725, 12.88], [9.067, 6.236, 10.034], [4.849, 7.269, 0.908], [0.314, 8.649, 9.366], [1.846, 3.264, 12.298], [6.882, 3.654, 5.75], [5.07, 8.232, 10.226], [7.222, 0.871, 0.723], [6.626, 11.74, 10.116], [12.978, 1.155, 8.422], [7.189, 9.803, 6.983], [13.094, 11.538, 11.235], [6.069, 9.625, 3.41], [8.664, 2.476, 10.561], [1.574, 8.701, 12.681], [4.161, 12.666, 2.736], [12.764, 5.209, 9.361], [1.298, 10.945, 7.33], [8.923, 5.099, 3.371], [2.022, 9.865, 2.512], [5.409, 4.688, 11.222], [0.768, 4.054, 6.428], [1.993, 2.179, 3.442], [10.457, 2.898, 6.726], [4.823, 3.838, 1.577]]}}, "run_times": ["a learned potential's quench at 0.5 K/ps in LAMMPS, 4 melts to a run, 4 runs (400 atoms): 6,341 to 9,045 s each on 4 vCPUs (AMD EPYC).", "a learned potential's quench of 6 small cells in LAMMPS (83 atoms): 241 s on 4 vCPUs (AMD EPYC).", "r²SCAN-D3 relaxation, 6 runs (78 to 83 atoms): 117 to 665 s each on 16 vCPUs (AMD EPYC, Intel Xeon).", "r²SCAN-D3 single point, 6 runs (78 to 83 atoms): 10 to 26 s each on 16 vCPUs (AMD EPYC, Intel Xeon).", "HSE06 single point, 6 runs (78 to 83 atoms): 27 to 89 s each on 16 vCPUs (AMD EPYC, Intel Xeon)."]}